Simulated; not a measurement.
{"film": "amorphous Ga–Zn oxide (Ga:Zn = 1:5)", "defect": "an added N₂ molecule", "method": "Plane-wave PAW DFT in our DFT code, at the one k-point (¼, ¼, ¼) and at the film's own fixed lattice. r²SCAN found the structures, with the middle of a smooth cutoff at 330 eV in the searches and then at 540 eV. HSE06, DD-PBE0 and HISS are single points at those structures, at 510 eV. DD-PBE0 has 1/ε∞ = 0.288 of exact exchange, by the film's calculated ε∞, and HISS is a double range-separated hybrid. An even number of electrons was relaxed without spin, and then tested for a lower magnetic state in r²SCAN, but not in the hybrids. \"HSE06, relaxed\" is no single point, but has each structure converged again in HSE06. At each charge DFT relaxed starting structures about the site. Where a first round of those gave a form of the wanted sort, with an even number of electrons, a learned potential proposed more. The lowest form of that sort was taken, which needn't be the lowest in the cell. Where hops were searched, it then settled, step by step, into any lower minimum that it reaches with its charge kept, either over less than 0.2 eV or, if that minimum is no hop away, by a way no higher than its lowest hop. The film wasn't annealed about it. Only whole, neutral N₂ was searched. The first starts lay within about 3.5 Å of the chosen O, and were followed wherever they relaxed to. No dispersion correction was added, which would lower a molecule's energy in the film. Its turning and rattling are treated as harmonic vibrations, which is crude in a wide void. A formation energy counts from the free molecule at rest. A site that has no such form, as one that traps nothing, has no value. Two sites that lead to one form count once. Each quantity is over the sites that have it in all the methods shown, if there are at least four, and a method that lacks over a fifth of its sites isn't shown. Any groups are by the metals about the defect's anion, or for a level or a filling about the O that was taken out.", "film's_making": "The film is modelled by 7 cubic, periodic and stoichiometric cells of 150 atoms, with no surface and no hydrogen of their own. A learned potential cooled each from a melt, at 30 K/ps from 1,900 to 700 K, at no pressure. Most compositions were cooled more slowly, but those like this one then tend to crystallise. 1 more of this film's cells was dropped for beginning to crystallise. r²SCAN relaxed the cells to zero pressure, though a cube keeps a shear stress of about 1 GPa, and aged them: it put a vacancy (neutral, and +2) or a proton at each O, or a hydride beside each metal atom, relaxed, undid that and relaxed again, and kept any form that was over 0.04 eV lower with no O–O or metal–metal bond. A wider search can still find lower ones. A sputtered or ALD film isn't made so, and its structure may differ.", "known_errors": {"levels": "At 30 sites of ten such defects in three compositions, r²SCAN's search was repeated with up to twice the starts and other random shakes. Of their 55 forms, 51 kept their energy within 0.05 eV. The other four differed by 0.3 to 0.5 eV (20 to 35% of r²SCAN's mean gap), two each way, so a search can miss a lower form. In cells four times as large, relaxed again in r²SCAN at the lower cutoff and with no new search, 55 formation energies moved by 0.13 eV, and 39 levels by 0.12 (root mean squares; both about 9% of that gap). Those of charged added O, of two holes and of two trapped electrons moved by up to 0.5. At the same structures, 16 r²SCAN levels differed in VASP by 0.04 eV, and 47 formation energies by 0.08 (root mean squares; 3 and 6% of that gap)."}, "lab_check": {"levels": "No energy or level of this defect in an amorphous film was compared with a measurement, so those and their trends with composition are unchecked."}, "density_g/cm³": 5.27, "sites": "7 in 7 cells, each an O that was chosen beside its cell's widest void", "of_which_had_their_hops_searched,_and_so_could_settle_lower": 7, "mean_gap_eV": {"r²SCAN": 1.33, "HSE06": 2.52, "DD-PBE0": 3.59, "HISS": 3.41, "HSE06, relaxed": 2.55}, "the formation energy at charge 0, in eV": {"sites": 7, "mean": {"r²SCAN": 0.68, "HSE06": 1.09, "DD-PBE0": 1.06, "HISS": 0.97, "HSE06, relaxed": 1.09}, "standard_deviation": {"r²SCAN": 0.35, "HSE06": 0.38, "DD-PBE0": 0.38, "HISS": 0.38, "HSE06, relaxed": 0.38}, "least": {"r²SCAN": 0.22, "HSE06": 0.57, "DD-PBE0": 0.54, "HISS": 0.46, "HSE06, relaxed": 0.57}, "most": {"r²SCAN": 1.06, "HSE06": 1.5, "DD-PBE0": 1.45, "HISS": 1.39, "HSE06, relaxed": 1.49}}}